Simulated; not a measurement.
{"property": "energy of slip along a plane", "host": "TiC", "host_structure": "rock-salt", "slip": "slip by 1/6[-1 -1 2] on (1 1 1)", "series": ["The slip by 1/6[-1 -1 2] on (1 1 1) in rock-salt crystals", "Slip in rock-salt TiC"], "definition": "It's the generalised stacking-fault energy: the excess over the perfect crystal, for each unit of area, as the crystal above a plane slips on that below. Its highest value is the unstable fault energy, and isn't a dislocation's Peierls barrier. On the straight path the atoms and the cell relax only along the normal. No atom relaxes along the vector, and the plane keeps its smallest cell, so a lower route may exist.", "method": "r²SCAN, with plane waves and PAW, in a leaning periodic cell of 18 atoms with no vacuum, and one slip plane in its 22 Å. The learned potential PET-MAD mapped 77 shifts, up to 0.6 Å to either side of the straight path. It found no route over 4% lower, and r²SCAN's top fell by under 2% when it was shaken and freed sideways. The plane waves faded out smoothly about a cutoff of 390 eV, with Gaussian smearing of 0.2 eV, and energies are taken to zero width. It was relaxed on 11×11×1 (generalised) k-points, and its energy is on 18×18×3 (generalised). The DFT code's search for lower electronic states ran on each final structure, and included magnetic ones. PBEsol, RPBE and LDA repeated the highest points and the end as single points on r²SCAN's structures, at 390, 390 and 390 eV. The structures were scaled by 0.992 for PBEsol, 1.007 for RPBE and 0.985 for LDA, which brings the pure host to that functional's own volume. There is no spin–orbit coupling, and no vibration or temperature. Neighbours are listed out to 2.64 Å, or to 1.22 times the nearest one's distance if that is more.", "known_errors": "The energy of slip hasn't been checked against measurements. Cells half as long again moved six curves' tops by 0.3% on average. A search on a wider grid, with about four times the points, found no lower unbroken path for any of 20 curves drawn at random.", "geometry_r2SCAN": {"vector_in_the_printed_cells_ang": [-1.53, -0.883, 0.0], "its_length_ang": 1.767, "gap_between_the_atomic_planes_ang": 1.249}, "straight_path": {"highest_energy_mJ_per_m2": {"r2SCAN": 2936, "PBEsol": 2936, "RPBE": 2671, "LDA": 3051}, "agreement": "The methods agree on the sign. They span 380, or 13% of their mean size.", "its_share_of_the_vector": 1.0, "remark": "The energy rises to the end, so no barrier holds the fault there.", "steepest_slope_r2SCAN_GPa": 30.63, "curve_r2SCAN": {"share_of_the_vector": [0.1, 0.2, 0.3, 0.4, 0.5, 0.6, 0.7, 0.8, 0.9, 1.0], "energy_mJ_per_m2": [177, 605, 1134, 1657, 2109, 2457, 2701, 2850, 2921, 2936], "restoring_stress_GPa": [18.72, 28.4, 30.6, 28.08, 22.82, 16.63, 10.8, 5.88, 2.2, 0.0], "expansion_along_the_normal_ang": [0.02, 0.06, 0.11, 0.16, 0.2, 0.22, 0.22, 0.21, 0.2, 0.21], "shortest_distance_across_the_plane_ang": ["Ti–C 2.11", "Ti–C 2.09", "Ti–C 2.08", "Ti–C 2.09", "Ti–C 2.10", "Ti–C 2.11", "Ti–C 2.13", "Ti–C 2.16", "Ti–C 2.20", "Ti–C 2.26"]}, "at_the_highest_point_r2SCAN": {"on_the_coarser_mesh_mJ_per_m2": 2978, "nearest_inequivalent_atoms": [{"element": "Ti", "height_ang": -3.2, "neighbours_ang": "3 C at 2.156, 3 C at 2.169", "bader_charge_e": 1.79}, {"element": "C", "height_ang": -1.94, "neighbours_ang": "3 Ti at 2.153, 3 Ti at 2.169", "bader_charge_e": -1.81}, {"element": "Ti", "height_ang": -0.7, "neighbours_ang": "3 C at 2.153, 3 C at 2.260", "bader_charge_e": 1.73}, {"element": "C", "height_ang": 0.7, "neighbours_ang": "3 Ti at 2.212, 3 Ti at 2.260, 1 C at 2.641", "bader_charge_e": -1.67}, {"element": "Ti", "height_ang": 2.04, "neighbours_ang": "3 C at 2.148, 3 C at 2.212", "bader_charge_e": 1.79}, {"element": "C", "height_ang": 3.26, "neighbours_ang": "3 Ti at 2.148, 3 Ti at 2.181", "bader_charge_e": -1.81}], "cell_ang": [[3.06, 0.0, 0.0], [1.53, 2.65, 0.0], [-1.53, -0.883, 22.698]], "atoms_ang": ["C 3.060 1.767 0.625", "Ti 1.530 0.883 1.875", "C 0.000 0.000 3.123", "Ti 3.060 1.767 4.369", "C 1.530 0.883 5.622", "Ti 0.000 0.000 6.857", "C 3.060 1.767 8.116", "Ti 1.530 0.883 9.348", "C 3.060 1.767 10.757", "Ti 1.530 0.883 12.089", "C 0.000 0.000 13.310", "Ti 3.060 1.767 14.589", "C 1.530 0.883 15.821", "Ti 0.000 0.000 17.084", "C 3.060 1.767 18.324", "Ti 1.530 0.883 19.579", "C 0.000 0.000 20.825", "Ti 3.060 1.767 22.076"]}}, "energy_at_the_straight_path's_end_mJ_per_m2": {"r2SCAN": 2936, "PBEsol": 2936, "RPBE": 2671, "LDA": 3051}, "perfect_crystal_r2SCAN": {"space_group": "Fm-3m (225)", "unstrained_cell_to_which_the_indices_refer": {"a_ang": 4.328, "b_ang": 4.328, "c_ang": 4.328, "alpha": 90.0, "beta": 90.0, "gamma": 90.0}, "bulk_modulus_at_fixed_shape_and_sites_GPa": 263, "atoms": [{"element": "C", "neighbours_ang": "6 Ti at 2.164", "bader_charge_e": -1.79}, {"element": "Ti", "neighbours_ang": "6 C at 2.164", "bader_charge_e": 1.79}]}, "run_times": ["r²SCAN relaxation of the perfect crystal, in the DFT code (2 atoms): 14 s on 8 vCPUs (AMD EPYC).", "a search of paths of slip on the learned potential PET-MAD (10 atoms): 20 s on 16 vCPUs (AMD EPYC).", "r²SCAN single points of the perfect crystal, in the DFT code (18 atoms): 208 s on 8 vCPUs (Intel Xeon).", "r²SCAN relaxations and single points along a slip, in the DFT code, 2 runs (18 atoms): 200 to 1,791 s each on 16 vCPUs (AMD EPYC, Intel Xeon).", "PBEsol search for the perfect crystal's volume, in the DFT code (2 atoms): 12 s on 8 vCPUs (AMD EPYC 9755).", "PBEsol single points on r²SCAN's structures, in the DFT code (18 atoms): 162 s on 16 vCPUs (Intel Xeon).", "RPBE search for the perfect crystal's volume, in the DFT code (2 atoms): 7 s on 8 vCPUs (AMD EPYC 9755).", "RPBE single points on r²SCAN's structures, in the DFT code (18 atoms): 270 s on 16 vCPUs (Intel Xeon).", "LDA search for the perfect crystal's volume, in the DFT code (2 atoms): 5 s on 8 vCPUs (AMD EPYC 9755).", "LDA single points on r²SCAN's structures, in the DFT code (18 atoms): 101 s on 16 vCPUs (AMD EPYC)."]}